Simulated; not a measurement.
{"series": "Paramagnetic pairs with a vacancy of Hf in monoclinic HfO₂, at the charge -3", "what_changes": "its partner (a small v is a vacancy)", "about": "These values are gathered from the members' own records, and the series may have further members that aren't given here. A pair of members is compared in the methods that have both. The methods disagree on it if two put it in opposite orders, each by more than any stated margin, and it's otherwise too close to tell if one is within that margin. Signs are counted likewise. A percentage is null where the mean size is within the margin. Agreement between methods doesn't show that they're right.", "quantities": [{"quantity": "the principal hyperfine coupling of ¹⁷⁷Hf, for the shell and along the axis where it's largest in HSE06, in MHz", "methods_and_checks": ["These are calculated by DFT in VASP, in HSE06, a dielectric-dependent PBE0, r²SCAN and PBEsol, all at HSE06's static structure, with no spin–orbit coupling. Even in the hybrids, a small isotropic part can be off by tens of per cent or more for that reason, as each record's tests on radicals show. Each cell has one k-point. For the same spin density a coupling goes as 1/S. Against measured couplings, HSE06's median error in size was 7% for nuclei other than transition-metal guests' own, which passed our check, and 39% for those, which missed it: d³ and d⁵ ions were too small, and the d⁷ and d⁸ ions of Co, Ni and Cu too large."], "members": [{"member": "Si_Hf, S = 1/2", "HSE06": -26.7, "DD-PBE0": -26.3, "r²SCAN": -27.5, "PBEsol": -24.1}, {"member": "W_Hf, S = 1/2", "note": "the PAW file's error in its metal's a is large", "HSE06": 14.3, "DD-PBE0": 14.7, "r²SCAN": 14.5, "PBEsol": 18.0}, {"member": "v_O, S = 1/2", "note": "on site 2 of O's 2 kinds (3 Hf at a mean 2.08 Å in the crystal)", "HSE06": 287.0, "DD-PBE0": 289.0}]}, {"quantity": "the principal hyperfine coupling of ¹⁷O, for the shell and along the axis where it's largest in HSE06, in MHz", "methods_and_checks": ["These are calculated by DFT in VASP, in HSE06, a dielectric-dependent PBE0, r²SCAN and PBEsol, all at HSE06's static structure, with no spin–orbit coupling. Even in the hybrids, a small isotropic part can be off by tens of per cent or more for that reason, as each record's tests on radicals show. Each cell has one k-point. For the same spin density a coupling goes as 1/S. Against measured couplings, HSE06's median error in size was 7% for nuclei other than transition-metal guests' own, which passed our check, and 39% for those, which missed it: d³ and d⁵ ions were too small, and the d⁷ and d⁸ ions of Co, Ni and Cu too large."], "members": [{"member": "Si_Hf, S = 1/2", "HSE06": -302.0, "DD-PBE0": -298.0, "r²SCAN": -342.0, "PBEsol": -232.0}, {"member": "W_Hf, S = 1/2", "note": "the PAW file's error in its metal's a is large", "HSE06": -25.3, "DD-PBE0": -24.7, "r²SCAN": -28.9, "PBEsol": -18.9}, {"member": "v_O, S = 1/2", "note": "on site 2 of O's 2 kinds (3 Hf at a mean 2.08 Å in the crystal)", "HSE06": -15.3, "DD-PBE0": -15.4, "r²SCAN": -19.6, "PBEsol": -13.1}], "agreement": {"margin": 1.0, "all methods": {"on_each_member's_sign": {"agree": 3, "disagree": 0}, "on_each_pair's_order": {"agree": 3, "disagree": 0}}, "DD-PBE0 against HSE06": {"on_each_member's_sign": {"agree": 3, "disagree": 0}, "on_each_pair's_order": {"agree": 3, "disagree": 0}, "mean_difference": 1.5, "mean_absolute_difference_as_percent_of_the_mean_size": 1.4, "mean_absolute_difference_in_changes_between_members_as_percent_of_their_mean_size": 1.4}, "r²SCAN against HSE06": {"on_each_member's_sign": {"agree": 3, "disagree": 0}, "on_each_pair's_order": {"agree": 3, "disagree": 0}, "mean_difference": -16.0, "mean_absolute_difference_as_percent_of_the_mean_size": 14.0, "mean_absolute_difference_in_changes_between_members_as_percent_of_their_mean_size": 12.7}, "PBEsol against HSE06": {"on_each_member's_sign": {"agree": 3, "disagree": 0}, "on_each_pair's_order": {"agree": 3, "disagree": 0}, "mean_difference": 26.2, "mean_absolute_difference_as_percent_of_the_mean_size": 22.9, "mean_absolute_difference_in_changes_between_members_as_percent_of_their_mean_size": 23.6}}}]}